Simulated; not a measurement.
{"series": "Adsorption of the compounds MF3 on GaN(0001), with OH on three in four of the top Ga atoms and H₂O on the rest", "what_changes": "the central atom M", "about": "These values are gathered from the members' own records, and the series may have further members that aren't given here. A pair of members is compared in the methods that have both. The methods disagree on it if two put it in opposite orders, each by more than any stated margin, and it's otherwise too close to tell if one is within that margin. Signs are counted likewise. A percentage is null where the mean size is within the margin. Agreement between methods doesn't show that they're right.", "quantities": [{"quantity": "adsorption energy, in eV", "methods_and_checks": ["Plane-wave PAW DFT, with one adsorbate in a periodic slab's cell. A learned potential proposed the poses, r²SCAN+rVV10 relaxed the best, and the other functionals took its lowest structure, which they relaxed again on metals and left as it was elsewhere, so another form may be lower in them. Each value is for the lowest structure found in which the adsorbate stays whole, counted from the clean slab and the free adsorbate, and is negative for binding. A member that reacted in every start, or in effect in its lowest structure, is missing. Reactions weren't searched for and no barrier was calculated, so a member with no remark on a lower product may be only metastable too. Members can also differ in their cell, as each one's coverage shows, and unlike surfaces in their slab's thickness and in how fully they're ended."], "members": [{"member": "BF3", "note": "1.0 per nm²; B bonded to the surface's O at 1.49 Å, hydrogen-bonded; counted from a metastable form of the clean slab; its class is unchecked against measurements", "r²SCAN+rVV10": -1.48, "rev-vdW-DF2": -1.25, "RPBE-D3": -0.89, "HSE06-D3": -1.41, "ωB97M-V": -1.34}, {"member": "NF3", "note": "1.0 per nm²; hydrogen-bonded; counted from a metastable form of the clean slab; the search also met a lower product of a reaction, at -4.21 eV in r²SCAN+rVV10; its class is unchecked against measurements", "r²SCAN+rVV10": -0.23, "rev-vdW-DF2": -0.16, "RPBE-D3": -0.11, "HSE06-D3": -0.16, "ωB97M-V": -0.21}, {"member": "ClF3", "note": "1.0 per nm²; Cl bonded to the surface's O at 2.04 Å, hydrogen-bonded; counted from a metastable form of the clean slab; the search also met a lower product of a reaction, at -2.57 eV in r²SCAN+rVV10; its class is unchecked against measurements", "r²SCAN+rVV10": -0.97, "rev-vdW-DF2": -0.94, "RPBE-D3": -0.7, "HSE06-D3": -0.71, "ωB97M-V": -0.57}], "agreement": {"margin": 0.05, "all methods": {"on_each_member's_sign": {"agree": 3, "disagree": 0}, "on_each_pair's_order": {"agree": 3, "disagree": 0}}, "rev-vdW-DF2 against r²SCAN+rVV10": {"on_each_member's_sign": {"agree": 3, "disagree": 0}, "on_each_pair's_order": {"agree": 3, "disagree": 0}, "mean_difference": 0.11, "mean_absolute_difference_as_percent_of_the_mean_size": 12.3, "mean_absolute_difference_in_changes_between_members_as_percent_of_their_mean_size": 16.0}, "RPBE-D3 against r²SCAN+rVV10": {"on_each_member's_sign": {"agree": 3, "disagree": 0}, "on_each_pair's_order": {"agree": 3, "disagree": 0}, "mean_difference": 0.327, "mean_absolute_difference_as_percent_of_the_mean_size": 36.6, "mean_absolute_difference_in_changes_between_members_as_percent_of_their_mean_size": 37.6}, "HSE06-D3 against r²SCAN+rVV10": {"on_each_member's_sign": {"agree": 3, "disagree": 0}, "on_each_pair's_order": {"agree": 3, "disagree": 0}, "mean_difference": 0.133, "mean_absolute_difference_as_percent_of_the_mean_size": 14.9, "mean_absolute_difference_in_changes_between_members_as_percent_of_their_mean_size": 15.2}, "ωB97M-V against r²SCAN+rVV10": {"on_each_member's_sign": {"agree": 3, "disagree": 0}, "on_each_pair's_order": {"agree": 3, "disagree": 0}, "mean_difference": 0.187, "mean_absolute_difference_as_percent_of_the_mean_size": 20.9, "mean_absolute_difference_in_changes_between_members_as_percent_of_their_mean_size": 30.4}}}]}